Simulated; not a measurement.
{"formula": "Fr2NaMnH6", "space_group": "P-3m1", "property": "band gap", "method": {"name": "HSE06, without phonons or spin–orbit coupling, but for the values that name the coupling", "program": "dft", "known_error": "In our tests on 44 magnetic insulators of 3d metals, HSE06 missed the measured gap, mostly an edge of absorption, by 0.7 eV on average, and was usually too wide."}, "notes": ["Whether the gap is direct is judged in the zone of the magnetic cell, which is twice as large as the crystal's primitive cell and folds its bands.", "That is with the moments along c, and is only an estimate, since a magnet's band edges may be other states in the two methods.", "The remaining notes are on the crystal's structure and ground state.", "Nearly all the compounds of Fr from which the hull is built are copies of like elements' compounds, so a missing competing phase is likelier than usual.", "r²SCAN can choose the wrong magnetic order, or give one to a crystal that really has none."], "structure": {"cell": {"a": 6.37, "c": 5.555}, "sites": [["Fr", "2d", "1/3", "2/3", 0.2764], ["Na", "1a", 0, 0, 0], ["Mn", "1b", 0, 0, 0.5], ["H", "6i", 0.125, 0.875, 0.6726]], "relaxed_in": "r²SCAN", "starting_structure": "a guess, made by putting other elements into another crystal's structure, with its cell estimated from like compounds, by learned potentials and a fit to DFT's volumes"}, "values": {"band_gap_eV": 2.46, "gap_type": "indirect, but nearly direct", "least_direct_gap_eV": 2.49, "band_gap_with_spin_orbit_eV": 2.46}, "ground_state": {"method": "r²SCAN", "program": "dft", "energy_above_hull_meV_per_atom": 4, "band_gap_eV": 0.82, "band_gap_with_spin_orbit_eV": 0.82, "magnetic_order": "antiferromagnetic"}, "notes_on_the_results": {"notes": ["Spin–orbit coupling doesn't change the gap in r²SCAN on this structure, and so is taken not to change HSE06's."]}, "run_times": {"this_property": ["HSE06 single point with band energies (20 atoms, 18 k-points, bands at 2 k-points, spin-polarised): 15 s on 32 vCPUs (AMD EPYC)."]}}